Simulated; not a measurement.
{"series": "Adsorption of compounds of Mo on fluorinated monoclinic HfO₂(-111), with 18.3 F per nm², beyond DFT", "what_changes": "the ligands", "about": "These values are gathered from the members' own records, and the series may have further members that aren't given here. A pair of members is compared in the methods that have both. The methods disagree on it if two put it in opposite orders, each by more than any stated margin, and it's otherwise too close to tell if one is within that margin. Signs are counted likewise. A percentage is null where the mean size is within the margin. Agreement between methods doesn't show that they're right.", "quantities": [{"quantity": "adsorption energy, in eV", "methods_and_checks": ["Plane-wave PAW DFT, with one adsorbate in a periodic slab's cell. A learned potential proposed the poses, r²SCAN+rVV10 relaxed the best, and the other functionals took its lowest structure, which they relaxed again on metals and left as it was elsewhere, so another form may be lower in them. Each value is for the lowest structure found in which the adsorbate stays whole, counted from the clean slab and the free adsorbate, and is negative for binding. A member that reacted in every start, or in effect in its lowest structure, is missing. Reactions weren't searched for and no barrier was calculated, so a member with no remark on a lower product may be only metastable too. Members can also differ in their cell, as each one's coverage shows, and unlike surfaces in their slab's thickness and in how fully they're ended. The methods beyond DFT are single points on r²SCAN+rVV10's structures. The RPA takes the whole slab and PBEsol's orbitals, and rSE adds renormalised single excitations. A CCSD(T)-corrected value is RPA+rSE's on the slab, or failing that r²SCAN+rVV10's, plus CCSD(T)'s difference from it on a capped cluster."], "members": [{"member": "MoO2Cl2", "note": "0.8 per nm²; O bonded to the surface's Hf at 2.18 Å, with 1 Hf–F bond of the slab opened; counted from a metastable form of the clean slab; in r²SCAN+rVV10 its class is unchecked against measurements; in RPA+rSE its class is unchecked against measurements", "RPA+rSE": -1.14, "RPA": -0.91, "r²SCAN+rVV10": -1.11, "rev-vdW-DF2": -0.8, "RPBE-D3": -0.65, "HSE06-D3": -1.22, "ωB97M-V": -1.05}, {"member": "MoOCl4", "note": "0.8 per nm²; Mo bonded to the surface's F at 2.46 Å; counted from a metastable form of the clean slab; in r²SCAN+rVV10 its class is unchecked against measurements; in RPA+rSE its class is unchecked against measurements", "RPA+rSE": -0.76, "RPA": -0.62, "r²SCAN+rVV10": -0.77, "rev-vdW-DF2": -0.56, "RPBE-D3": -0.61, "HSE06-D3": -0.92, "ωB97M-V": -0.84}, {"member": "MoF6", "note": "0.8 per nm²; F bonded to the surface's Hf at 2.37 Å, with 1 Hf–F bond of the slab opened; counted from a metastable form of the clean slab; in r²SCAN+rVV10 its class is unchecked against measurements; in RPA+rSE its class is unchecked against measurements", "RPA+rSE": -0.52, "RPA": -0.44, "r²SCAN+rVV10": -0.54, "rev-vdW-DF2": -0.28, "RPBE-D3": -0.21, "HSE06-D3": -0.56, "ωB97M-V": -0.51}, {"member": "Mo(CO)6", "note": "0.8 per nm²; O bonded to the surface's Hf at 2.44 Å, with 1 Hf–F bond of the slab opened; counted from a metastable form of the clean slab; in r²SCAN+rVV10 its class is unchecked against measurements; in RPA+rSE its class is unchecked against measurements", "RPA+rSE": -0.69, "RPA": -0.63, "r²SCAN+rVV10": -0.7, "rev-vdW-DF2": -0.44, "RPBE-D3": -0.31, "HSE06-D3": -0.8, "ωB97M-V": -0.72}], "agreement": {"margin": 0.05, "all methods": {"on_each_member's_sign": {"agree": 4, "disagree": 0}, "on_each_pair's_order": {"agree": 4, "disagree": 0, "too_close_to_tell": 2}}, "RPA against RPA+rSE": {"on_each_member's_sign": {"agree": 4, "disagree": 0}, "on_each_pair's_order": {"agree": 5, "disagree": 0, "too_close_to_tell": 1}, "mean_difference": 0.127, "mean_absolute_difference_as_percent_of_the_mean_size": 16.4, "mean_absolute_difference_in_changes_between_members_as_percent_of_their_mean_size": 29.5}, "r²SCAN+rVV10 against RPA+rSE": {"on_each_member's_sign": {"agree": 4, "disagree": 0}, "on_each_pair's_order": {"agree": 6, "disagree": 0}, "mean_difference": -0.0025, "mean_absolute_difference_as_percent_of_the_mean_size": 2.3, "mean_absolute_difference_in_changes_between_members_as_percent_of_their_mean_size": 7.8}, "rev-vdW-DF2 against RPA+rSE": {"on_each_member's_sign": {"agree": 4, "disagree": 0}, "on_each_pair's_order": {"agree": 6, "disagree": 0}, "mean_difference": 0.257, "mean_absolute_difference_as_percent_of_the_mean_size": 33.1, "mean_absolute_difference_in_changes_between_members_as_percent_of_their_mean_size": 22.3}, "RPBE-D3 against RPA+rSE": {"on_each_member's_sign": {"agree": 4, "disagree": 0}, "on_each_pair's_order": {"agree": 5, "disagree": 0, "too_close_to_tell": 1}, "mean_difference": 0.332, "mean_absolute_difference_as_percent_of_the_mean_size": 42.8, "mean_absolute_difference_in_changes_between_members_as_percent_of_their_mean_size": 56.5}, "HSE06-D3 against RPA+rSE": {"on_each_member's_sign": {"agree": 4, "disagree": 0}, "on_each_pair's_order": {"agree": 6, "disagree": 0}, "mean_difference": -0.0975, "mean_absolute_difference_as_percent_of_the_mean_size": 12.5, "mean_absolute_difference_in_changes_between_members_as_percent_of_their_mean_size": 20.2}, "ωB97M-V against RPA+rSE": {"on_each_member's_sign": {"agree": 4, "disagree": 0}, "on_each_pair's_order": {"agree": 6, "disagree": 0}, "mean_difference": -0.0025, "mean_absolute_difference_as_percent_of_the_mean_size": 6.8, "mean_absolute_difference_in_changes_between_members_as_percent_of_their_mean_size": 28.5}}}]}